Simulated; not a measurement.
{"reaction": "TiHI3 + AlH3 → TiH2I2 + AlH2I", "what": "Exchange of ligands in the gas: I on Ti changes places with H on the Al of AlH3.", "about": "One reaction of two uncharged molecules in the gas. The first is a precursor for atomic layer or chemical vapour deposition, a fragment of one or the product of its earlier exchanges, and the other a co-reactant, etchant, by-product or radical that it may meet. Such reactions run where doses overlap, and are only analogues of those on a surface. The reaction was listed by rule, so the same pair may react faster in another way, and its molecules may never have been made. Each is taken as a monomer, though some, such as BH3 and many of Al's, dimerise. Formulas show which atoms are joined, and no multiple bonds.", "method": {"program": "PySCF 2.15.1, in Gaussian basis sets with density fitting. Elements beyond Kr have scalar-relativistic core potentials, and lighter ones no relativity.", "search": "The learned potential OrbMol-v2 searched each molecule's shapes, conformers and spins. It sought the path from random guesses with the bonds half made, and by drawing the free molecules together, and followed each saddle down on both sides. Isomers of one complex are taken to interconvert freely.", "structures": "The lowest few forms of each molecule and the lowest path's saddles were relaxed in ωB97X-D3(BJ), in def2-TZVP with def2-SVP on C and H. So were that path's intermediates, and the reactants' complex and the deepest one where the potential binds them by over 34 kJ/mol, in one whole spin. That functional also gave the harmonic vibrations (by finite differences), the dipoles, the Mayer bond orders and the Hirshfeld charges, whose free atoms are spherical, spin-restricted Hartree–Fock ones.", "energies": "Single points on those structures in def2-TZVPD, with no counterpoise correction. ωB97M-V is the main method, and each molecule has the spin that is lowest in it. Open shells are unrestricted, and so is a singlet saddle, pair's complex or molecule with a partly filled d shell, where ωB97X-D3(BJ) finds that lower. Those states were tested for stability only in that functional, from which the others start. The d⁰ molecules of Cr, Ru and Os were tested too, unless a doubt says otherwise, but are taken as open shells only where all four functionals prefer that by 8 kJ/mol or more, since exact exchange favours it. Other singlet molecules are restricted and untested. r²SCAN has no exact exchange, and usually puts barriers too low. Spin–orbit coupling is left out, but for the levels of free O, OH and halogen atoms, which are from separate first-order PBE0 runs in our DFT code.", "CCSD(T)": "On restricted Hartree–Fock orbitals with a frozen core, in def2-TZVPP, plus MP2's change on going to def2-QZVPP. It isn't extrapolated to a complete basis. Transition metals' outer s and p shells, and the d shells of Ga to Br and In to I, are correlated in these valence bases with no counterpoise correction, which overbinds their saddles and complexes (by up to 26 kJ/mol, or 39%, in a few tests in MP2).", "thermal_terms": "Ideal gases at 1 bar, of rigid rotors with unscaled harmonic vibrations, each in one conformer. The entropy of modes under about 100 cm⁻¹ is damped by Grimme's formula. All the methods share these terms.", "rates": "Transition-state theory from the free reactants over each saddle, with Eckart's tunnelling. That is in series with their meeting, as hard spheres 5 Å across, and with the products' parting, by detailed balance with such a meeting (or for a single product, with its falling apart at kT/h). They're forward rates, in the limit of high pressure, with any complex in a steady state. An error of 10 kJ/mol changes one eightfold at 300 °C. The shared entropies' error can be tenfold too, and isn't in the spread."}, "known_errors": ["Against measurements on small molecules, ωB97M-V missed three of our five marks. Its reaction enthalpies are off by 7 kJ/mol on average (8%) in 27 cases with no transition metal, which passed, and by 20 (24%) in 14 with one, which missed. Its 16 rates of abstraction are off threefold on average, which passed. Its 12 other rates are off twentyfold, and their changes between like cases by 106%, which missed. The worst are its only two of transition metals: Ti(NMe2)4 with NH3 is ten million times too slow, for no known reason, and Fe(CO)4 with H2, which changes spin, 20,000 times too fast. Its 20 activation energies are off by 7 kJ/mol (42%), which missed. In that order CCSD(T), which lacks that Ti case, is off by 6%, 16%, elevenfold, eightfold and 21%. Four more cases have no calculated rate. Nearly all the rates are of silanes and germanes, and none is of Mo, W, Ru, Rh or Ir, nor of an exchange between centres, a silylation, an addition to an oxo or a transfer of O.", "In 47 random cases with a rate, most of them small, a separate search from other random starts gave one over ten times higher in 1 (2%), by 300,000 times, and over ten times lower in 2.", "DFT refines only the potential's lowest saddle for a stage, unless that fails. "], "molecules": {"TiHI3": {"spin": "singlet", "reacting_bonds": ["Ti–I 2.49 Å, order 1.28"], "dipole_D": 0.35, "symmetry_number": 3}, "AlH3": {"spin": "singlet", "reacting_bonds": ["Al–H 1.59 Å, order 0.95"], "charges_e": ["Al +0.49"], "dipole_D": 0.0, "symmetry_number": 6}, "TiH2I2": {"spin": "singlet", "reacting_bonds": ["Ti–H 1.67 Å, order 0.98"], "dipole_D": 0.07, "symmetry_number": 2}, "AlH2I": {"spin": "singlet", "reacting_bonds": ["Al–I 2.45 Å, order 1.20"], "charges_e": ["Al +0.46"], "dipole_D": 1.02, "symmetry_number": 2}}, "reaction_enthalpy_at_298_K_kJ_mol": {"ωB97M-V": 28.2, "PW6B95-D3(BJ)": 43.3, "PBE0-D3(BJ)": 40.9, "r²SCAN-D4": 46.8, "CCSD(T)": 51.4, "range": "23.2 kJ/mol, 55% of their mean size", "signs": "agree"}, "of_which_zero_point_kJ_mol": 0.5, "reaction_entropy_at_298_K_J_mol_K": 26.3, "ωB97M-V_reaction_free_energy_at_1_bar_kJ_mol": {"100 °C": 17.8, "200 °C": 14.2, "300 °C": 10.4, "400 °C": 6.4}, "paths": [{"whole_spin": "singlet", "tries": 64, "path": "The lowest found. A lower one may exist.", "stages": [{"no_barrier": "On the potential the free reactants can fall together into the products' complex with no barrier. ωB97X-D3(BJ) single points at 20 places on that approach, from +1 to -143 kJ/mol over those molecules in their lowest spins, show none over 4 kJ/mol, though one between two of them wouldn't show, and that functional and basis tend to bind more than ωB97M-V does."}], "lowest_complexes_found": [{"what": "the reactants' complex", "enthalpy_over_the_free_reactants_at_298_K_kJ_mol": {"ωB97M-V": -129.5, "PW6B95-D3(BJ)": -157.9, "PBE0-D3(BJ)": -157.3, "r²SCAN-D4": -152.0, "range": "28.4 kJ/mol, 19% of their mean size", "signs": "agree"}, "entropy_at_298_K_J_mol_K": -167.6, "parting": ["Ti–I 2.53 Å, order 1.30", "Al–H 1.67 Å, order 0.57"], "forming": ["Ti–H 1.90 Å, order 0.39", "Al–I 4.09 Å, order 0.00"], "other_bonds_between_the_two": ["Ti–Al 2.46 Å, order 0.67", "Ti–H 1.90 Å, order 0.39", "H–Al 1.67 Å, order 0.57"], "charge_on_the_first_reactants_atoms_e": -0.19}, {"what": "the products' complex", "enthalpy_over_the_free_reactants_at_298_K_kJ_mol": {"ωB97M-V": -125.5, "PW6B95-D3(BJ)": -139.2, "PBE0-D3(BJ)": -138.1, "r²SCAN-D4": -123.0, "range": "16.2 kJ/mol, 12% of their mean size", "signs": "agree"}, "entropy_at_298_K_J_mol_K": -158.7, "parting": ["Ti–I 2.81 Å, order 0.58", "Al–H 2.85 Å, order 0.03"], "forming": ["Ti–H 1.64 Å, order 0.94", "Al–I 2.56 Å, order 0.78"], "other_bonds_between_the_two": ["Ti–Al 2.56 Å, order 0.51", "Ti–H 1.90 Å, order 0.35", "H–Al 1.66 Å, order 0.59"], "charge_on_the_first_reactants_atoms_e": -0.13}]}], "rates": {"no_saddle": "The methods enter only by the reaction's free energy, so their agreement says nothing of the rate's error.", "°C": [100, 200, 300, 400], "log10_rate_constant_cm3_per_molecule_and_s": {"ωB97M-V": [-12.2, -11.2, -10.5, -10.1], "PW6B95-D3(BJ)": [-14.3, -12.8, -11.9, -11.2], "PBE0-D3(BJ)": [-13.9, -12.6, -11.7, -11.0], "r²SCAN-D4": [-14.8, -13.2, -12.2, -11.5], "CCSD(T)": [-15.4, -13.7, -12.6, -11.8], "range": [3.2, 2.5, 2.1, 1.7]}, "ωB97M-V_log10_chance_per_collision": [-2.8, -1.9, -1.3, -0.8], "ωB97M-V_limited_at_300_°C_by": "the products' parting, so this is only a ceiling, and the need to line up can make the real rate far lower"}, "doubts": ["Some of these results are doubtful; see the notes after them."], "notes_on_the_results": {"doubts": ["At 100 °C and 1 bar a complex's free energy in ωB97M-V is 67 kJ/mol under both the free reactants' and the products'. So once collisions have cooled it the pair can be held there, and the products may come far more slowly than this rate, which counts only free reactants."]}, "run_times": ["search over shapes, conformers and spins, with the learned potential OrbMol-v2, 4 runs (4 to 5 atoms): 10 to 16 s each on 4 vCPUs (AMD EPYC, Intel Xeon).", "ωB97X-D3(BJ) relaxations and vibrations, and single points in four functionals, in PySCF, 2 runs (5 atoms): 125 to 229 s each on 8 vCPUs (AMD EPYC).", "ωB97X-D3(BJ) relaxations and vibrations, and single points in four functionals, in PySCF, 2 runs (4 atoms): 15 to 39 s each on 4 vCPUs (AMD EPYC).", "search for a reaction's path, with the learned potential OrbMol-v2 (9 atoms): 140 s on 16 vCPUs (AMD EPYC).", "ωB97X-D3(BJ) single points along a path, in PySCF (9 atoms): 371 s on 8 vCPUs (AMD EPYC).", "ωB97X-D3(BJ) relaxation of a complex, its vibrations, and single points in four functionals, in PySCF, 2 runs (9 atoms): 838 to 1,017 s each on 8 vCPUs (AMD EPYC).", "CCSD(T) in a triple-zeta basis, and MP2 in that and a quadruple-zeta one, in PySCF (5 atoms): 695 s on 16 vCPUs (Intel Xeon).", "CCSD(T) in a triple-zeta basis, and MP2 in that and a quadruple-zeta one, in PySCF, 2 runs (4 atoms): 7 to 31 s each on 4 vCPUs (AMD EPYC).", "CCSD(T) in a triple-zeta basis, and MP2 in that and a quadruple-zeta one, in PySCF (5 atoms): 280 s on 8 vCPUs (Intel Xeon)."]}